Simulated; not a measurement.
{"property": "wetting of a surface by a metal: the energies of its first pseudomorphic layers", "metal": "Os", "substrate": "Ag(111)", "series": ["Whole layers on Ag(111), by the metal", "Whole layers of Os, by the substrate"], "slab": "The slab was cut from the bulk crystal, and its lowest 2 atoms are held. Its cell has 8 atoms.", "method": "Plane-wave PAW DFT, with a dipole correction, a 17×17 k-mesh and 0.15 eV of Gaussian smearing, from which the energies are extrapolated to none. r²SCAN+rVV10 (cutoff 570 eV) chose the structures. PBEsol (420 eV), rev-vdW-DF2 (420 eV) and RPBE (420 eV) relaxed those again wherever they give a value, with no wider search. Each of these has its own lattice constant. In the DFT code each final energy had a search for lower electronic states with collinear spins, which doesn't try every magnetic order. There is no spin–orbit, zero-point or thermal term, and no vibrations were calculated. The free atom is in each method's lowest state, which needn't be the real atom's.", "search": "Each layer has one atom in the face's smallest cell. It was relaxed from each deep hollow of the best stack so far. Each method then relaxed the best again from a shifted start with no symmetry, while the other places may be saddles. The buried layer began as the first, with its atom and the substrate's top one swapped. The face's smallest cell allows nothing with a longer period, such as a slightly denser or looser layer, a dislocation, a ripple, or an alloy or antiferromagnetic order within a layer, any of which could lie lower. The clean face is unreconstructed too, which favours wetting where the real one reconstructs.", "definitions": "A layer's energy is the best stack's with it less the best without it, for each atom, over the unstrained bulk metal. If the first is negative, a whole layer is lower than large islands on this bare surface, so the metal wets it in equilibrium. If it's positive, this pseudomorphic layer alone doesn't wet.", "known_errors": "This method missed our own mark against measurements. In r²SCAN+rVV10 the first layer's sign gave the observed growth in 29 of 35 pairs, and wrongly said 'wets' in 1 and 'does not wet' in 5, while guessing that metals alone are wetted gets 29. Most of the latter misses are cobalt's. Real growth needn't be in equilibrium, and no nitride or carbide was among those pairs. On twelve of their own faces, metals' layers, which should be zero, were within 0.04 eV of it (about 1% of their cohesive energies). The smallest cell can hold a layer that isn't stable. Growing a stack layer by layer can miss a lower one. ", "layers'_energies_over_the_bulk_metal_eV": {"layer 1": {"r²SCAN+rVV10": 2.39, "PBEsol": 2.28, "rev-vdW-DF2": 2.31, "RPBE": 2.52}, "layer 2": {"r²SCAN+rVV10": -0.29, "PBEsol": -0.34, "rev-vdW-DF2": -0.31, "RPBE": -0.24}, "layer 3": {"r²SCAN+rVV10": 0.15, "PBEsol": 0.11, "rev-vdW-DF2": 0.15, "RPBE": 0.25}}, "agreement_on_the_sign": {"layer 1": "all 4 methods agree", "layer 2": "all 4 methods agree", "layer 3": "all 4 methods agree"}, "first_layer's_change_of_the_surface_energy_J_per_m2": {"r²SCAN+rVV10": 5.31, "PBEsol": 5.13, "rev-vdW-DF2": 5.07, "RPBE": 5.25}, "first_layer's_binding_against_free_atoms_eV": {"r²SCAN+rVV10": 6.18, "PBEsol": 7.18, "rev-vdW-DF2": 6.4, "RPBE": 5.08}, "first_layer_buried_under_the_substrate's_top_layer_over_lying_on_it_eV": {"r²SCAN+rVV10": -0.47, "PBEsol": -0.44, "rev-vdW-DF2": -0.44, "RPBE": -0.49}, "free_atom's_unpaired_electrons": {"r²SCAN+rVV10": 4.0, "PBEsol": 4.0, "rev-vdW-DF2": 4.0, "RPBE": 4.0}, "bulk_metal_cohesive_energy_eV": {"r²SCAN+rVV10": 8.56, "PBEsol": 9.46, "rev-vdW-DF2": 8.71, "RPBE": 7.59}, "in_r²SCAN+rVV10": {"surface_cell_ang": [[2.883, 0.0], [1.441, 2.497]], "bulk_metal": "hcp, with a = 2.731 Å and c = 4.309 Å", "principal_strains_of_the_layers_percent": {"against its own hcp (0001)": [5.6, 5.6]}, "clean_slab": {"work_function_eV": 4.48}, "with 1 layer": {"neighbours_beneath_from_the_first_layer_up": ["3 Ag at 2.82 Å, and straight above Ag at a depth of 6.98 Å"], "top_layer's_other_places_over_this_one_eV": {"3 Ag at 2.83 Å, and straight above Ag at a depth of 4.64 Å": 0.01}, "bader_charges_from_the_first_layer_up_e": [-0.07], "Hirshfeld_moments_from_the_first_layer_up_muB": [1.12], "top_layer's_d_band_centre_within_-10_to_8_eV_of_the_Fermi_level_eV": -0.96, "work_function_eV": 5.82, "atoms_ang": ["Ag 1.441 0.832 2.000", "Ag 2.883 1.664 4.354", "Ag 0.000 0.000 6.705", "Ag 1.441 0.832 9.062", "Ag 2.883 1.664 11.419", "Ag 0.000 0.000 13.779", "Ag 1.442 0.832 16.134", "Ag 2.883 1.664 18.479", "Os 4.325 2.496 20.760"]}, "with 2 layers": {"neighbours_beneath_from_the_first_layer_up": ["3 Ag at 2.88 Å, and straight above Ag at a depth of 7.06 Å", "3 Os at 2.56 Å, and straight above Ag at a depth of 4.30 Å"], "top_layer's_other_places_over_this_one_eV": {"3 Os at 2.56 Å, and straight above Ag at a depth of 6.69 Å": 0.02}, "bader_charges_from_the_first_layer_up_e": [0.05, -0.04], "Hirshfeld_moments_from_the_first_layer_up_muB": [0.0, 0.0], "top_layer's_d_band_centre_within_-10_to_8_eV_of_the_Fermi_level_eV": -1.77, "work_function_eV": 5.07, "atoms_ang": ["Ag 1.441 0.832 2.000", "Ag 2.883 1.664 4.354", "Ag 0.000 0.000 6.707", "Ag 1.441 0.832 9.066", "Ag 2.883 1.664 11.425", "Ag 0.000 0.000 13.785", "Ag 1.441 0.832 16.141", "Ag 2.883 1.664 18.494", "Os 4.324 2.496 20.850", "Os 7.207 4.160 22.796"]}, "with 3 layers": {"neighbours_beneath_from_the_first_layer_up": ["3 Ag at 2.87 Å, and straight above Ag at a depth of 7.04 Å", "3 Os at 2.62 Å, and straight above Ag at a depth of 4.36 Å", "3 Os at 2.60 Å, and straight above Os at a depth of 4.02 Å"], "top_layer's_other_places_over_this_one_eV": {"3 Os at 2.64 Å, and straight above Ag at a depth of 8.81 Å": 0.53}, "bader_charges_from_the_first_layer_up_e": [-0.07, 0.18, -0.11], "Hirshfeld_moments_from_the_first_layer_up_muB": [0.0, 0.0, 0.0], "top_layer's_d_band_centre_within_-10_to_8_eV_of_the_Fermi_level_eV": -1.56, "work_function_eV": 5.17, "atoms_ang": ["Ag 1.441 0.832 2.000", "Ag 2.883 1.664 4.354", "Ag -0.001 0.000 6.705", "Ag 1.440 0.832 9.064", "Ag 2.882 1.664 11.422", "Ag -0.001 0.000 13.780", "Ag 1.442 0.832 16.134", "Ag 2.884 1.665 18.482", "Os 4.328 2.498 20.823", "Os 7.211 4.162 22.841", "Os 8.652 4.995 24.840"]}, "with the buried layer": {"top_atoms_ang": ["Ag -0.002 0.000 13.789", "Ag 1.439 0.832 16.126", "Os 2.880 1.665 18.427", "Ag 4.321 2.497 20.716"]}}, "run_times": ["r²SCAN+rVV10 relaxation of a bulk metal in the DFT code, 2 runs (1 to 2 atoms): 8 to 18 s each on 8 vCPUs (AMD EPYC).", "r²SCAN+rVV10 relaxation of a clean slab (8 atoms): 63 s on 16 vCPUs (AMD EPYC).", "r²SCAN+rVV10 relaxation of whole layers, with the search for lower states, in the DFT code, 8 runs (9 to 11 atoms): 442 to 2,114 s each on 8 vCPUs (AMD EPYC).", "r²SCAN+rVV10 relaxation of whole layers from a shifted start, with no symmetry, in the DFT code, 4 runs (9 to 11 atoms): 144 to 226 s each on 8 vCPUs (AMD EPYC).", "PBEsol relaxation of a bulk metal in the DFT code, 2 runs (1 to 2 atoms): 8 to 9 s each on 8 vCPUs (AMD EPYC).", "PBEsol relaxation of a clean slab (8 atoms): 5 s on 16 vCPUs (AMD EPYC).", "PBEsol relaxation of whole layers, with the search for lower states, in the DFT code, 4 runs (9 to 11 atoms): 143 to 278 s each on 8 vCPUs (AMD EPYC).", "PBEsol relaxation of whole layers from a shifted start, with no symmetry, in the DFT code, 4 runs (9 to 11 atoms): 62 to 216 s each on 8 vCPUs (AMD EPYC).", "rev-vdW-DF2 relaxation of a bulk metal in the DFT code, 2 runs (1 to 2 atoms): 6 to 17 s each on 8 vCPUs (AMD EPYC).", "rev-vdW-DF2 relaxation of a clean slab (8 atoms): 5 s on 16 vCPUs (AMD EPYC).", "rev-vdW-DF2 relaxation of whole layers, with the search for lower states, in the DFT code, 4 runs (9 to 11 atoms): 158 to 205 s each on 8 vCPUs (AMD EPYC).", "rev-vdW-DF2 relaxation of whole layers from a shifted start, with no symmetry, in the DFT code, 4 runs (9 to 11 atoms): 49 to 105 s each on 8 vCPUs (AMD EPYC, Intel Xeon).", "RPBE relaxation of a bulk metal in the DFT code, 2 runs (1 to 2 atoms): 8 to 9 s each on 8 vCPUs (AMD EPYC).", "RPBE relaxation of a clean slab (8 atoms): 5 s on 16 vCPUs (AMD EPYC).", "RPBE relaxation of whole layers, with the search for lower states, in the DFT code, 4 runs (9 to 11 atoms): 149 to 276 s each on 8 vCPUs (AMD EPYC).", "RPBE relaxation of whole layers from a shifted start, with no symmetry, in the DFT code, 4 runs (9 to 11 atoms): 57 to 127 s each on 8 vCPUs (AMD EPYC, Intel Xeon).", "r²SCAN+rVV10 single point of a clean slab, with the search for lower states, in the DFT code (8 atoms): 76 s on 16 vCPUs (AMD EPYC).", "r²SCAN+rVV10 states of a free atom in the DFT code (1 atoms): 363 s on 8 vCPUs (AMD EPYC).", "PBEsol single point of a clean slab, with the search for lower states, in the DFT code (8 atoms): 34 s on 16 vCPUs (AMD EPYC).", "PBEsol states of a free atom in the DFT code (1 atoms): 23 s on 8 vCPUs (AMD EPYC).", "rev-vdW-DF2 single point of a clean slab, with the search for lower states, in the DFT code (8 atoms): 40 s on 16 vCPUs (AMD EPYC).", "rev-vdW-DF2 states of a free atom in the DFT code (1 atoms): 43 s on 8 vCPUs (AMD EPYC).", "RPBE single point of a clean slab, with the search for lower states, in the DFT code (8 atoms): 42 s on 16 vCPUs (AMD EPYC).", "RPBE states of a free atom in the DFT code (1 atoms): 55 s on 8 vCPUs (AMD EPYC)."]}